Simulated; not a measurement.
{"material": "Fm-3m Cu(110) on I23 Bi₁₂GeO₂₀(110)", "family": "metals on semiconductors and insulators", "design": {"substrate": "Bi12GeO20", "film": "Cu", "fit": 1}, "method": "One abrupt interface between two stoichiometric slabs in vacuum, at 0 K, with the film strained to the substrate. Indices are on the axes of each space group's standard setting. Each crystal was relaxed beforehand in r²SCAN+rVV10 in VASP. The learned potential PET-MAD ranked its faces and endings, and with D3 chose the arrangement, and but for magnetic metals and some other magnets set the film's thinning and inner displacements and each slab's far face, which DFT holds as they are. r²SCAN+rVV10 in our DFT code (PAW, 480 eV, dipole correction) relaxed up to 6 Å on each side of the interface, and the same atoms of each slab alone, for up to three pairs of endings. The values are those of the pair with the highest work of separation less the cost of its two cuts, which is the potential's less what the bare slabs gain in DFT. Band edges are those of the unstrained bulk crystals in HSE06, plus any spin–orbit shift, lined up by the atoms' potentials in each slab's middle, and followed to the interface along any field there. The spin–orbit shifts of Bi₁₂GeO₂₀ are HSE06's own, on that build. They're how far the whole zone's edges move, against the mean potential, when the coupling is turned on.", "check_against_measurements": {"summary": "The barriers were compared with published measurements on 249 pairs, whatever face was measured and with a pair's two barriers related by its measured gap, and were 0.45 eV off for electrons and 0.53 for holes (root mean square), with the largest misses on wide gaps. Their differences between two substrates under one metal beat predicting none, though for electrons only narrowly without the gaps of over 5 eV, but those between two metals on one substrate didn't: they were 0.44 eV off against 0.38, though 70% of those measured at 0.2 eV or more had the right sign. The works were compared with those of 62 pairs, mostly from liquid drops on ceramics or glass and then raised by 28% (the median by which the solid metals' calculated surface energies exceed their liquids' measured surface tensions), and were 0.76 J/m² too high on average, most of all on nitrides, SiC and diamond, and their differences were worse than predicting none (1.04 against 0.54 J/m²). The dipole is unchecked. Where two metals' barriers were calculated to differ by 0.65 eV or more, the measured difference was typically a third of that, so a ranking of metals is the calculation's, and may not hold in real contacts. The 25 electron barriers that were calculated at 0.6 eV or less, with 1.5 eV or more for holes, were 0.5 eV too low on average. About a fifth of the library was added after this comparison: most of its magnets, ordered alloys and semimetals, every crystal of over 24 atoms, and those with Pr, Nd or a noble gas. Eleven electron barriers with those metals, seven of them Cr's, were then 0.77 eV off, or 0.43 without Cr on BN, which was 2.2 eV too low. Three more were stopped unfinished.", "properties": {"electron barrier": {"bar": "missed, with an error in a change of substrate of 0.63 eV, against a bar of 0.40 and 1.31 for predicting no change", "least_change_taken_as_resolved": "0.65 eV"}, "hole barrier": {"bar": "missed, with an error in a change of substrate of 0.80 eV, against a bar of 0.40 and 1.71 for predicting no change", "least_change_taken_as_resolved": "0.8 eV"}}, "failed": {"a barrier's change between two metals on one substrate": "an error of 0.44 eV, against a bar of 0.40 and 0.38 for predicting no change", "work of separation": "an error in a change of 1.04 J/m², against a bar of 0.45 and 0.54 for predicting no change"}}, "known_limit": "Against measurements of liquid metals on crystals with a gap, this method's works of separation did worse than predicting no change. They are those of ideal, clean faces, and can be many times the measured ones, above all on diamond, SiC and nitrides.", "warnings": ["Only those faces of Bi₁₂GeO₂₀ that have small cells were tried, so it may have one of lower energy.", "Nothing tests how far the two crystals would react in time, or whether this interface could be grown. Other faces, endings or oxygen contents can give very different values."], "caution": "Some of these results are doubtful; see the notes after them.", "substrate": {"formula": "Bi12GeO20", "space_group": "I23", "lattice_lengths_A": [10.113, 10.113, 10.113], "face": "(110)", "cells_in_the_ending": 1, "outer_planes_before_relaxing": "Bi, O₄ at 0.9 Å, Bi₂ at 1.3 Å, O₂ at 1.8 Å (the cut goes through a plane of Bi₂, and leaves it partly filled, with Bi)", "on_the_relaxed_bare_face": "each element's outermost atom lies at a depth of 0.0 Å for Bi, 0.3 Å for O and 3.3 Å for Ge", "hse06_gap_eV": 3.22, "r2scan_rvv10_gap_without_spin_orbit_coupling_eV": 2.82, "spin_orbit_coupling_included": true, "bare_ionisation_energy_eV": 6.24, "bare_electron_affinity_eV": 3.02}, "film": {"formula": "Cu", "space_group": "Fm-3m", "lattice_lengths_A": [3.569, 3.569, 3.569], "face": "(110)", "cells_in_the_ending": 1, "outer_planes_before_relaxing": "Cu, Cu at 1.3 Å, Cu at 2.5 Å", "note": "The lattice lengths are the unstrained crystal's, and the bare levels the strained film's.", "bare_work_function_eV": 4.51}, "fit": "8 cells of Cu(110) on 1 of Bi₁₂GeO₂₀(110), with [1-12] along [1-1-1], in 72.3 Å² and 179 atoms; the film is strained by +0.2% and +0.2% in the plane and +0.1% along its normal", "values": {"electron_barrier_eV": 0.89, "hole_barrier_eV": 2.33, "work_of_separation_J_per_m2": 1.08, "shortest_distance_across_A": 2.0, "interface_dipole_eV": 0.6}, "standard_errors": {}, "definitions": {"electron_barrier_eV": "The substrate's conduction edge less the Fermi level.", "hole_barrier_eV": "The Fermi level less the substrate's valence edge.", "work_of_separation_J_per_m2": "The energy to part the interface into two relaxed slabs, with the film still strained.", "shortest_distance_across_A": "The shortest distance between an atom of the substrate and one of the film.", "interface_dipole_eV": "How far joining raises the film's levels against the substrate's, from where a common vacuum level puts them."}, "search": ["the learned potential PET-MAD, with D3's dispersion, relaxed 32 placings, and has a work of separation of 1.24 J/m² for this one", "Bi₁₂GeO₂₀ ends, before relaxing and in one cell of its face, in Bi, O₄ at 0.9 Å, Bi₂ at 1.3 Å, O₂ at 1.8 Å (the cut goes through a plane of Bi₂, and leaves it partly filled, with Bi)"], "other_endings": [], "bonding": "shortest distance across 2.00 Å (Cu–O, the film's atom first); contacts within 1.17 times their covalent radii and 0.7 Å of both atoms' shortest: Cu–O 9.7 per nm² at 2.00–2.23 Å, Cu–Bi 6.9 per nm² at 2.56–3.28 Å", "structure": {"cell_A": [[8.758, 0.0, 0.0], [-2.919, 8.257, 0.0], [0.0, 0.0, 48.0]], "symbols": "Bi O O O O Bi Bi O O O Bi Bi Bi O Ge O O O O O Bi Bi Bi O O O Bi Bi O O O O Bi Bi O O O O Bi Bi O O O Bi Bi Bi O Ge O O O O O Bi Bi Bi O O O Bi Bi O O O O Bi Bi O O O O Bi Bi O O O Bi Bi Bi O Ge O O O O O Bi Bi Bi O O O Bi Bi O O O O Bi Cu Cu Cu Cu Cu Cu Cu Cu Cu Cu Cu Cu Cu Cu Cu Cu Cu Cu Cu Cu Cu Cu Cu Cu Cu Cu Cu Cu Cu Cu Cu Cu Cu Cu Cu Cu Cu Cu Cu Cu Cu Cu Cu Cu Cu Cu Cu Cu Cu Cu Cu Cu Cu Cu Cu Cu Cu Cu Cu Cu Cu Cu Cu Cu Cu Cu Cu Cu Cu Cu Cu Cu Cu Cu Cu Cu Cu Cu Cu Cu", "substrate_atoms": 99, "positions_from_the_learned_potential_A": [[3.99, 3.89, 7.27], [4.58, 6.09, 7.57], [2.21, 4.74, 7.88], [-1.0, 3.81, 7.97], [2.11, 8.01, 8.11], [6.62, 5.68, 8.41], [2.96, 0.21, 8.47], [3.49, 2.21, 8.62], [5.25, 4.15, 9.05], [0.71, 0.89, 9.23], [2.96, 6.45, 9.1], [0.62, 3.51, 9.21], [6.08, 2.1, 9.57], [0.5, 5.67, 9.74], [0.04, 0.05, 10.6], [7.04, 0.07, 10.63], [6.38, 6.57, 10.5], [3.36, 0.03, 10.57], [7.62, 3.2, 10.66], [5.09, 2.38, 11.44], [0.08, 6.32, 11.66], [2.97, 1.86, 11.75], [4.88, 4.93, 11.98], [0.63, 0.74, 12.11], [2.17, 6.31, 12.27], [0.75, 4.04, 12.49], [-0.93, 2.83, 12.79], [3.04, 8.07, 13.01], [6.61, 4.65, 13.15], [3.51, 0.58, 13.32], [3.69, 3.74, 13.38], [4.7, 6.64, 13.41], [-2.16, 7.54, 14.15], [1.99, 4.6, 14.23], [1.78, 2.51, 14.97], [8.13, 0.59, 15.0], [2.29, 7.63, 15.06], [-0.74, 3.65, 15.23], [3.67, 1.43, 15.37], [5.9, 4.19, 15.59], [6.43, 6.19, 15.91], [2.29, 0.03, 16.08], [3.51, 4.96, 16.32], [0.12, 2.15, 16.41], [3.67, 7.55, 16.62], [0.12, 6.29, 16.73], [6.43, 1.49, 16.91], [2.92, 4.13, 17.77], [1.15, 4.13, 17.77], [3.51, 2.46, 17.77], [6.35, 4.13, 17.77], [1.78, 7.36, 17.77], [-0.74, 6.56, 18.62], [5.9, 2.21, 18.8], [5.89, 5.98, 18.91], [1.99, 0.83, 19.13], [3.51, 4.96, 19.21], [-0.74, 2.17, 19.45], [3.69, 8.13, 19.62], [1.99, 6.96, 19.94], [0.12, 3.94, 20.16], [3.69, 0.52, 20.3], [6.43, 4.71, 20.47], [-2.15, 7.86, 20.53], [1.78, 2.51, 20.57], [3.67, 3.41, 21.3], [7.83, 0.47, 21.38], [4.7, 6.64, 22.12], [2.29, 4.72, 22.16], [-0.63, 3.5, 22.21], [2.18, 7.78, 22.38], [6.59, 5.55, 22.52], [2.98, 0.06, 22.74], [3.53, 2.06, 23.05], [5.21, 4.18, 23.31], [0.56, 0.86, 23.43], [3.04, 6.24, 23.54], [0.76, 3.42, 23.78], [5.87, 2.21, 23.9], [0.53, 5.63, 23.99], [0.06, 0.04, 24.89], [4.12, 8.19, 24.97], [-2.23, 6.64, 24.89], [3.37, 0.06, 24.96], [7.63, 3.16, 24.97], [5.12, 2.38, 25.86], [-0.11, 6.46, 25.79], [3.13, 1.85, 26.57], [5.07, 4.82, 26.74], [0.61, 0.87, 26.33], [2.22, 6.4, 26.47], [0.94, 3.87, 26.65], [-0.67, 2.62, 27.06], [3.26, 8.1, 27.1], [6.85, 4.52, 27.85], [4.12, 0.54, 27.97], [3.85, 3.53, 27.94], [4.62, 6.57, 28.04], [1.38, 5.26, 28.35], [0.14, 3.62, 40.73], [-0.59, 5.69, 39.6], [0.14, 3.63, 38.3], [-0.59, 5.69, 37.07], [0.14, 3.62, 35.83], [-0.6, 5.69, 34.56], [0.15, 3.63, 33.31], [-0.58, 5.67, 32.01], [0.19, 3.63, 30.7], [-0.97, 5.81, 29.42], [4.51, 3.62, 40.73], [3.79, 5.69, 39.6], [4.52, 3.63, 38.3], [3.79, 5.69, 37.07], [4.52, 3.62, 35.83], [3.79, 5.69, 34.59], [4.53, 3.62, 33.38], [3.77, 5.69, 32.13], [4.58, 3.62, 30.97], [3.79, 5.71, 29.69], [7.43, 1.56, 40.73], [6.71, 3.62, 39.6], [7.44, 1.56, 38.3], [6.71, 3.62, 37.07], [7.44, 1.56, 35.83], [6.72, 3.62, 34.57], [7.43, 1.55, 33.33], [6.78, 3.59, 32.06], [7.41, 1.55, 30.67], [6.63, 3.64, 29.63], [-1.32, 7.75, 40.73], [0.87, 1.56, 39.6], [-1.32, 7.75, 38.3], [0.87, 1.56, 37.07], [-1.32, 7.75, 35.83], [0.86, 1.56, 34.58], [-1.34, 7.75, 33.34], [0.82, 1.58, 32.09], [-1.36, 7.75, 30.87], [0.92, 1.54, 29.65], [3.06, 1.56, 40.73], [2.33, 3.62, 39.6], [3.06, 1.56, 38.3], [2.33, 3.62, 37.07], [3.06, 1.56, 35.83], [2.33, 3.62, 34.57], [3.06, 1.56, 33.37], [2.32, 3.63, 32.05], [3.03, 1.51, 30.96], [2.66, 3.4, 29.57], [3.06, 7.75, 40.73], [5.25, 1.56, 39.6], [3.06, 7.75, 38.3], [5.25, 1.56, 37.07], [3.06, 7.75, 35.83], [5.25, 1.55, 34.57], [3.05, 7.75, 33.33], [5.28, 1.55, 32.06], [3.02, 7.8, 30.77], [5.07, 1.62, 29.56], [5.97, 5.69, 40.73], [5.25, 7.75, 39.6], [5.98, 5.69, 38.3], [5.25, 7.75, 37.07], [5.98, 5.69, 35.83], [5.24, 7.75, 34.56], [5.98, 5.69, 33.36], [5.2, 7.79, 32.04], [5.94, 5.68, 30.96], [5.38, 7.68, 29.53], [1.6, 5.69, 40.73], [0.87, 7.75, 39.6], [1.6, 5.69, 38.3], [0.87, 7.75, 37.07], [1.6, 5.69, 35.83], [0.86, 7.75, 34.59], [1.58, 5.68, 33.39], [0.86, 7.74, 32.1], [1.63, 5.74, 30.96], [0.69, 7.75, 29.58]], "relaxed_positions_A": [[3.99, 3.89, 7.27], [4.58, 6.09, 7.57], [2.21, 4.74, 7.88], [-1.0, 3.81, 7.97], [2.11, 8.01, 8.11], [6.62, 5.68, 8.41], [2.96, 0.21, 8.47], [3.49, 2.21, 8.62], [5.25, 4.15, 9.05], [0.71, 0.89, 9.23], [2.96, 6.45, 9.1], [0.62, 3.51, 9.21], [6.08, 2.1, 9.57], [0.5, 5.67, 9.74], [0.04, 0.05, 10.6], [7.04, 0.07, 10.63], [6.38, 6.57, 10.5], [3.36, 0.03, 10.57], [7.62, 3.2, 10.66], [5.09, 2.38, 11.44], [0.08, 6.32, 11.66], [2.97, 1.86, 11.75], [4.88, 4.93, 11.98], [0.63, 0.74, 12.11], [2.17, 6.31, 12.27], [0.75, 4.04, 12.49], [-0.93, 2.83, 12.79], [3.04, 8.07, 13.01], [6.61, 4.65, 13.15], [3.51, 0.58, 13.32], [3.69, 3.74, 13.38], [4.7, 6.64, 13.41], [-2.16, 7.54, 14.15], [1.99, 4.6, 14.23], [1.78, 2.51, 14.97], [8.13, 0.59, 15.0], [2.29, 7.63, 15.06], [-0.74, 3.65, 15.23], [3.67, 1.43, 15.37], [5.9, 4.19, 15.59], [6.43, 6.19, 15.91], [2.29, 0.03, 16.08], [3.51, 4.96, 16.32], [0.12, 2.15, 16.41], [3.67, 7.55, 16.62], [0.12, 6.29, 16.73], [6.43, 1.49, 16.91], [2.92, 4.13, 17.77], [1.15, 4.13, 17.77], [3.51, 2.46, 17.77], [6.35, 4.13, 17.77], [1.78, 7.36, 17.77], [-0.74, 6.56, 18.62], [5.9, 2.21, 18.8], [5.89, 5.98, 18.91], [1.99, 0.83, 19.13], [3.51, 4.96, 19.21], [-0.74, 2.17, 19.45], [3.69, 8.13, 19.62], [1.99, 6.96, 19.94], [0.12, 3.94, 20.16], [3.69, 0.52, 20.3], [6.43, 4.71, 20.47], [-2.15, 7.86, 20.53], [1.78, 2.51, 20.57], [3.67, 3.41, 21.3], [7.83, 0.47, 21.38], [4.7, 6.64, 22.12], [2.29, 4.72, 22.16], [-0.63, 3.5, 22.21], [2.18, 7.78, 22.38], [6.59, 5.55, 22.52], [2.98, 0.06, 22.74], [3.53, 2.05, 23.03], [5.2, 4.18, 23.27], [0.55, 0.85, 23.4], [3.04, 6.25, 23.54], [0.76, 3.43, 23.79], [5.88, 2.21, 23.88], [0.53, 5.64, 23.98], [0.06, 0.03, 24.87], [4.11, 8.2, 24.94], [-2.24, 6.64, 24.87], [3.36, 0.06, 24.95], [7.61, 3.18, 24.93], [5.11, 2.38, 25.82], [-0.09, 6.44, 25.79], [3.15, 1.84, 26.58], [5.06, 4.82, 26.76], [0.59, 0.89, 26.29], [2.22, 6.4, 26.45], [0.92, 3.92, 26.56], [-0.66, 2.65, 27.01], [3.27, 8.07, 27.09], [6.81, 4.52, 27.88], [4.16, 0.56, 27.98], [3.9, 3.48, 27.96], [4.61, 6.56, 28.06], [1.35, 5.25, 28.4], [0.13, 3.63, 40.76], [-0.6, 5.69, 39.63], [0.13, 3.63, 38.33], [-0.6, 5.69, 37.1], [0.13, 3.63, 35.86], [-0.6, 5.69, 34.6], [0.15, 3.64, 33.32], [-0.6, 5.67, 32.04], [0.19, 3.64, 30.72], [-1.0, 5.81, 29.44], [4.51, 3.63, 40.76], [3.78, 5.69, 39.63], [4.51, 3.63, 38.33], [3.78, 5.69, 37.1], [4.51, 3.63, 35.86], [3.78, 5.69, 34.62], [4.53, 3.62, 33.4], [3.77, 5.69, 32.16], [4.56, 3.62, 30.97], [3.77, 5.72, 29.71], [7.43, 1.56, 40.76], [6.7, 3.63, 39.63], [7.43, 1.56, 38.33], [6.7, 3.63, 37.1], [7.43, 1.56, 35.86], [6.72, 3.62, 34.6], [7.43, 1.56, 33.35], [6.76, 3.6, 32.09], [7.4, 1.55, 30.71], [6.62, 3.63, 29.66], [-1.33, 7.75, 40.76], [0.86, 1.56, 39.63], [-1.33, 7.76, 38.33], [0.86, 1.56, 37.1], [-1.33, 7.75, 35.86], [0.85, 1.57, 34.6], [-1.34, 7.75, 33.37], [0.82, 1.57, 32.12], [-1.36, 7.75, 30.89], [0.9, 1.54, 29.67], [3.05, 1.56, 40.76], [2.32, 3.63, 39.63], [3.05, 1.56, 38.33], [2.32, 3.63, 37.1], [3.05, 1.56, 35.86], [2.32, 3.62, 34.6], [3.05, 1.56, 33.39], [2.33, 3.62, 32.08], [3.03, 1.5, 30.96], [2.64, 3.37, 29.56], [3.05, 7.75, 40.76], [5.24, 1.56, 39.63], [3.05, 7.76, 38.33], [5.24, 1.56, 37.1], [3.05, 7.75, 35.86], [5.25, 1.55, 34.6], [3.04, 7.75, 33.35], [5.26, 1.55, 32.09], [3.02, 7.8, 30.81], [5.06, 1.62, 29.57], [5.97, 5.69, 40.76], [5.24, 7.75, 39.63], [5.97, 5.69, 38.33], [5.24, 7.75, 37.1], [5.97, 5.69, 35.86], [5.23, 7.76, 34.59], [5.98, 5.69, 33.39], [5.2, 7.78, 32.07], [5.92, 5.69, 30.97], [5.37, 7.68, 29.56], [1.59, 5.69, 40.76], [0.86, 7.75, 39.63], [1.59, 5.69, 38.33], [0.86, 7.75, 37.1], [1.59, 5.69, 35.86], [0.86, 7.76, 34.61], [1.57, 5.68, 33.41], [0.85, 7.75, 32.13], [1.62, 5.74, 30.99], [0.72, 7.74, 29.6]], "largest_force_eV_per_A": 0.023}, "notes_on_the_results": {"warnings": ["Bi₁₂GeO₂₀'s bare levels, and so the dipole, are those of its partly filled plane, and may be far from a real surface's. So may the line-up, where the crystals hardly bond.", "The comparison with measurements had no search of the whole zone, and took every spin–orbit shift from r²SCAN, so it doesn't test how the edges of Bi₁₂GeO₂₀ are found here."]}, "run_times": ["structure search with the learned potential PET-MAD and D3 (179 atoms): 434 s on 16 vCPUs (Intel Xeon).", "r²SCAN+rVV10 potentials and edges of a bulk crystal in our DFT code (33 atoms): 10 s on 16 vCPUs (AMD EPYC).", "HSE06 band edges of a bulk crystal in our DFT code (33 atoms): 19 s on 60 vCPUs (AMD EPYC).", "r²SCAN+rVV10 relaxation of a slab in our DFT code, 3 runs (80 to 179 atoms): 44 to 917 s each on 16 vCPUs (AMD EPYC).", "r²SCAN+rVV10 single point of a slab in our DFT code (179 atoms): 566 s on 60 vCPUs (Intel Xeon).", "r²SCAN+rVV10 single point of a slab in our DFT code, 2 runs (80 to 99 atoms): 83 to 137 s each on 16 vCPUs (AMD EPYC).", "HSE06 band edges of Bi₁₂GeO₂₀, at listed points and over the zone, in our DFT code (33 atoms): 41 s on 16 vCPUs (AMD EPYC).", "HSE06 band edges of Bi₁₂GeO₂₀ over the zone, without and with spin–orbit coupling, each started from r²SCAN, in our DFT code (33 atoms): 782 s on 16 vCPUs (Intel Xeon)."]}